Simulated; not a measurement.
{"title": "Diffusion of Ti through Ta₅N₆, as an interstitial", "series": ["Guests in Ta₅N₆, between the sites", "Ti in conducting nitrides, between the sites"], "method": "Plane-wave PAW DFT in our DFT code, in a neutral periodic cell of the ideal crystal, of fixed size, at 0 K, with no zero-point energy or spin–orbit coupling. The learned potentials PET-MAD-S 1.6 and PET-OMat-S 1.0 proposed starting structures, and give none of the values. r²SCAN relaxed them with quicker settings: a 2×2×1 k-mesh, a smearing of 0.2 eV, coarser grids, larger cores for a host's late metals, and plane waves that fade out around 390 eV. r²SCAN's energies are single points at those structures, on a 7×7×3 mesh (interpolated from a coarser one) with that cutoff at 510 eV and a search for lower electronic and magnetic states, and are extrapolated from a smearing of 0.1 eV to none. PBEsol, RPBE and optB86b-vdW gave single points on the coarse mesh, with spin only where r²SCAN has moments and with those structures stretched to each one's own lattice, and take r²SCAN's correction for the mesh. Tantalum has 13 valence electrons. ", "search": "As the barrier was high, each potential led a search of its own. In the one that is kept, the potential found 59 forms and tried 207 paths between them. Over both, r²SCAN made 45 relaxations, screened the saddles that could matter by single points, and made 15 climbing-image elastic bands, from bent starts. No saddle's vibrations were calculated. The search lets the guest push out a host atom that stays near, but adds no other defect to the ideal crystal. This is diffusion through the perfect lattice, while in a real film grain boundaries are often much faster.", "definitions": "The migration barrier is the highest saddle of the lowest path found on which the guest can travel without end, over the defect's lowest form. The highest saddle over the guest's own element is the solution energy plus the barrier. The guest comes from hexagonal close-packed Ti. A relaxation volume is by how much the defect would swell the crystal at a fixed shape (which the bulk modulus also assumes), and directions are on the conventional cell's three axes.", "known_errors": "Interstitials' barriers in compounds haven't been checked against measurements. In tests, a final mesh 1.6 times as dense moved 9 barriers by 0.01 eV on average (0.4% of their size, and 0.03 eV at most), and 21 vacancies' formation energies by 0.03 eV on average (1.4% of their size, and 0.13 eV at most). Cells of twice the size moved 14 barriers by 0.09 eV on average (3.0% of their size, and 0.39 eV at most), and 12 vacancies' formation energies by 0.07 eV on average (2.3% of their size, and 0.29 eV at most). VASP in our DFT code's place moved 7 barriers by 0.01 eV on average (0.3% of their size, and 0.02 eV at most), and 4 vacancies' formation energies by 0.01 eV on average (0.3% of their size, and 0.02 eV at most). The search can miss a lower path or form. Of 53 routes that a test searched again, twice as hard and with other potentials, 4 ended with a saddle or a resting form over 0.1 eV lower, and 2 with one that much higher, by up to 23% of the barrier. ", "doubts": ["Some of these results are doubtful; see the notes after them."], "host": {"name": "Ta₅N₆", "structure": "Nb₅N₆ type, with ordered metal vacancies", "space_group": "P6_3/mcm (193)", "r²SCAN lattice constants, Å": [5.186, 5.186, 10.42], "r²SCAN bulk modulus, GPa": 306, "supercell": "176 sites, at least 10.37 Å from their images", "formation energy, eV per atom": {"r²SCAN": -1.3, "PBEsol": -1.31, "RPBE": -0.93, "optB86b-vdW": -1.3}, "r²SCAN mean Bader charges, e": {"Ta": 2.05, "N": -1.71}}, "values": {"migration barrier, eV": {"r²SCAN": 4.12, "PBEsol": 4.62, "RPBE": 3.98, "optB86b-vdW": 4.41}, "solution energy, eV": {"r²SCAN": -0.23, "PBEsol": -0.7, "RPBE": 0.04, "optB86b-vdW": -0.63}, "highest saddle over the guest's own element, eV": {"r²SCAN": 3.9, "PBEsol": 3.92, "RPBE": 4.02, "optB86b-vdW": 3.78}, "directions": "That barrier is for travel within the (0 0 1) plane or any equivalent.", "migration barrier in all three dimensions (an upper bound), eV": {"r²SCAN": 7.35, "PBEsol": 8.2, "RPBE": 6.93, "optB86b-vdW": 7.81}, "agreement": "r²SCAN, PBEsol, RPBE and optB86b-vdW put the migration barrier from 3.98 to 4.62 eV, a spread of 16% of r²SCAN's value."}, "rates": {"about": "Each is log₁₀ of a rate in s⁻¹, as ν exp(−E/kT) with that functional's energy. ν is 6.2 THz, the frequency in a sine-shaped well of the limiting hop's r²SCAN height, length and mass. That leaves out the entropy and the number of equivalent hops, which can add two or more decades, and an error of 0.1 eV is 0.75 decades at 400 °C.", "one interstitial's passages over the highest saddle": {"100 °C": {"r²SCAN": -42.9, "PBEsol": -49.6, "RPBE": -41.0, "optB86b-vdW": -46.8}, "400 °C": {"r²SCAN": -18.1, "PBEsol": -21.8, "RPBE": -17.0, "optB86b-vdW": -20.2}, "800 °C": {"r²SCAN": -6.6, "PBEsol": -8.9, "RPBE": -5.9, "optB86b-vdW": -7.9}}}, "the lowest form, in r²SCAN": {"form": "The guest lies off the sites, 2.15 Å from the nearest.", "guest's nearest atoms' distances, Å": {"N": [2.14, 2.14, 2.15, 2.16, 2.17, 2.17]}, "guest's Bader charge, e": 1.74, "guest's Bader volume, Å³": 8.0, "guest's moment, μB": 0.0, "relaxation volume, Å³": 4.5, "atoms around the guest (x y z from it, Å)": "N -0.86 1.48 -1.28; N 0.88 1.47 1.28; N -1.73 -0.03 1.27; N 1.75 -0.03 -1.27; N -0.86 -1.54 -1.26; N 0.88 -1.54 1.26; Ta 0.01 3.04 0.00; Ta 2.66 1.51 -0.01; Ta -2.66 1.51 0.00; Ta -2.66 -1.57 0.00; Ta 0.00 -3.12 0.00; Ta 2.70 -1.58 0.00; Ta -0.84 1.43 2.66; Ta 0.85 1.44 -2.66; Ta -1.69 -0.03 -2.66; Ta 1.70 -0.03 2.66; Ta 0.85 -1.49 -2.65; Ta -0.84 -1.50 2.66"}, "the highest saddle, in r²SCAN": {"on a hop in which": "the guest moves 2.94 Å", "guest's nearest atoms' distances, Å": {"N": [1.89, 1.89, 2.45, 2.45]}, "guest's Bader charge, e": 1.69, "guest's Bader volume, Å³": 9.4, "guest's moment, μB": 0.73, "relaxation volume, Å³": 12.8, "atoms around the guest (x y z from it, Å)": "N 0.52 0.90 -1.57; N -0.55 -0.96 1.53; N 2.04 0.64 1.20; N -0.47 2.09 1.20; N 0.44 -2.15 -1.25; N -2.09 -0.69 -1.25; Ta 1.35 2.34 -0.07; Ta -1.37 -2.38 0.02; Ta 0.37 0.65 2.69; Ta -0.41 -0.70 -2.72; N 3.05 -0.65 -1.40; N -2.09 2.32 -1.40; N 2.06 -2.37 1.36; N -3.08 0.60 1.36"}, "path": {"about": "Energies here are r²SCAN's with the quicker settings, over form A, which is the lowest with the final ones. These hops can be repeated without end in this periodic cell, if perhaps not in an endless crystal, and each round advances the guest by 2.59 Å along [0 1 0] on average.", "forms": {"A": {"energy, eV": 0.0, "form": "The guest lies off the sites, 2.15 Å from the nearest."}, "B": {"energy, eV": 0.82, "form": "The guest is on a site of Ta, 0.15 Å from its centre. Empty or shared sites: Ta (2.9 Å from the guest), Ta (5.9 Å from the guest). An atom of Ta (2.9 Å from the guest) lies off the sites, 2.15 Å from an atom of N. An atom of Ta (3.0 Å from the guest) lies off the sites, 2.1 Å from an atom of N. An atom of Ta (3.2 Å from the guest) lies off the sites, 2.07 Å from an atom of N."}, "C": {"energy, eV": 3.36, "form": "The guest is on a site of Ta, 0.15 Å from its centre. Empty or shared sites: Ta (2.9 Å from the guest), Ta (5.0 Å from the guest), Ta (5.9 Å from the guest). An atom of Ta (3.0 Å from the guest) lies off the sites, 2.03 Å from an atom of N. An atom of Ta (3.0 Å from the guest) lies off the sites, 2.12 Å from an atom of N. An atom of Ta (3.3 Å from the guest) lies off the sites, 1.96 Å from an atom of N. An atom of Ta (4.5 Å from the guest) lies off the sites, 1.88 Å from an atom of N."}, "D": {"energy, eV": 1.26, "form": "The guest is on a site of Ta, 0.06 Å from its centre. Empty or shared sites: Ta (5.2 Å from the guest), Ta (6.0 Å from the guest). An atom of Ta (3.1 Å from the guest) lies off the sites, 2.11 Å from an atom of N. An atom of Ta (3.2 Å from the guest) lies off the sites, 1.94 Å from an atom of N. An atom of Ta (3.2 Å from the guest) lies off the sites, 1.99 Å from an atom of N."}, "E": {"energy, eV": 1.03, "form": "The guest is on a site of Ta, 0.06 Å from its centre. Empty or shared site: Ta (3.0 Å from the guest). An atom of Ta (2.8 Å from the guest) lies off the sites, 2.13 Å from an atom of N. An atom of Ta (2.9 Å from the guest) lies off the sites, 2.06 Å from an atom of N."}}, "hops": [{"from": "B", "to": "C", "in which": "an atom of Ta moves 1.67 Å", "top, eV": 3.52}, {"from": "C", "to": "D", "in which": "an atom of Ta moves 1.53 Å", "top, eV": 3.54}, {"from": "D", "to": "C", "in which": "an atom of Ta moves 1.53 Å", "top, eV": 3.54}, {"from": "C", "to": "B", "in which": "an atom of Ta moves 1.67 Å", "top, eV": 3.52}, {"from": "B", "to": "E", "in which": "an atom of Ta moves 2.77 Å", "top, eV": 4.3}, {"from": "E", "to": "E", "in which": "the guest moves 2.94 Å", "top, eV": 4.35}, {"from": "E", "to": "B", "in which": "an atom of Ta moves 2.77 Å", "top, eV": 4.3}]}, "notes_on_the_results": {"doubts": ["In r²SCAN this ideal crystal would gain by forming vacancies at any chemical potentials, so a real one probably differs from it, and nothing is given for an equilibrium.", "The search stopped with hops still untried that might give a lower path."]}, "run_times": ["r²SCAN relaxation of the perfect supercell, in our DFT code (176 atoms): 78 s on 16 vCPUs (AMD EPYC).", "r²SCAN single points at the full cutoff, on the fine mesh with a search for lower electronic states, and on the coarse mesh, in our DFT code (176 atoms): 936 s on 32 vCPUs (Intel Xeon).", "single points in PBEsol, RPBE, optB86b-vdW, in our DFT code (176 atoms): 136 s on 8 vCPUs (AMD EPYC).", "relaxations of a reference crystal or molecule in each functional, in our DFT code, 8 runs (1 to 22 atoms): 5 to 45 s each on 8 vCPUs (AMD EPYC).", "a search for forms and paths with the learned potential PET-MAD-S 1.6, which only proposes structures (177 atoms): 8,003 s on 8 vCPUs (AMD EPYC).", "a stretch of the search for the lowest path, which is many r²SCAN relaxations and elastic bands, in our DFT code, 10 runs (177 atoms): 2,752 to 5,109 s each on 16 vCPUs (AMD EPYC, Intel Xeon).", "a stretch of the search for the lowest path, which is many r²SCAN relaxations and elastic bands, in our DFT code, 2 runs (177 atoms): 64 to 606 s each on one H100.", "a search for forms and paths with the learned potential PET-OMat-S 1.0, which only proposes structures (177 atoms): 4,779 s on 8 vCPUs (Intel Xeon).", "r²SCAN single points at the full cutoff, on the fine mesh with a search for lower electronic states, and on the coarse mesh, in our DFT code, 4 runs (177 atoms): 35 to 85 s each on one H100.", "single points in PBEsol, RPBE, optB86b-vdW, in our DFT code (177 atoms): 88 s on one H100.", "single points in HSE06, in our DFT code (177 atoms): 110 s on one H100."]}